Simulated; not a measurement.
{"property": "energy of slip along a plane", "host": "GaN", "host_structure": "wurtzite", "slip": "slip by 1/3[-1 2 -1 0] on (1 0 -1 0)", "condition": "10×10²⁰ free holes per cm³", "series": ["The slip by 1/3[-1 2 -1 0] on (1 0 -1 0) in wurtzite GaN, by free carriers"], "definition": "It's the generalised stacking-fault energy: the excess over the perfect crystal, for each unit of area, as the crystal above a plane slips on that below. Its highest value is the unstable fault energy, and isn't a dislocation's Peierls barrier. On the straight path the atoms and the cell relax only along the normal. Its second half mirrors its first. No atom relaxes along the vector, and the plane keeps its smallest cell, so a lower route may exist. Where the plane has unlike gaps between its layers of atoms, the curve is for one of them, which the structure shows. The carriers have a uniform background of opposite charge in place of dopants, in the neutral crystal's lattice. The smearing weakens their binding, and a deep level can draw only on the carriers of this short cell.", "method": "r²SCAN, with plane waves and PAW, in a leaning periodic cell of 32 atoms with no vacuum, and one slip plane in its 22 Å. The learned potential PET-MAD mapped 121 shifts, up to 1.1 Å to either side of the straight path, in the unstrained neutral crystal. It found no route over 4% lower, and r²SCAN's top fell by under 2% when it was shaken and freed sideways. The plane waves faded out smoothly about a cutoff of 510 eV, with Gaussian smearing of 0.1 eV, and energies are taken to zero width. It was relaxed on 12×7×1 k-points, and its energy is on 25×16×2 (generalised). The DFT code's search for lower electronic states ran on each final structure, and included magnetic ones. HSE06, PBEsol and LDA repeated the highest points as single points on r²SCAN's structures, at 480, 480 and 480 eV. The structures were scaled by 1.000 for PBEsol and 0.991 for LDA, which brings the pure host to that functional's own volume. HSE06 took the coarser mesh, and its energies add r²SCAN's change from that to the finer one. There is no spin–orbit coupling, and no vibration or temperature. Neighbours are listed out to 2.37 Å, or to 1.22 times the nearest one's distance if that is more.", "known_errors": "The energy of slip hasn't been checked against measurements. Cells half as long again moved six curves' tops by 0.3% on average. A search on a wider grid, with about four times the points, found no lower unbroken path for any of 20 curves drawn at random. The effect of strain or of carriers hasn't been checked against measurements.", "geometry_r2SCAN": {"vector_in_the_printed_cells_ang": [-3.184, 0.0, 0.0], "its_length_ang": 3.184, "gap_between_the_atomic_planes_ang": 1.838}, "straight_path": {"highest_energy_mJ_per_m2": {"r2SCAN": 2494, "HSE06": 2542, "PBEsol": 2327, "LDA": 2460}, "agreement": "The methods agree on the sign. They span 215, or 9% of their mean size.", "its_share_of_the_vector": 0.5, "steepest_slope_r2SCAN_GPa": 25.84, "curve_r2SCAN": {"share_of_the_vector": [0.083, 0.167, 0.25, 0.333, 0.417, 0.5], "energy_mJ_per_m2": [125, 497, 1079, 1754, 2295, 2494], "restoring_stress_GPa": [9.44, 18.38, 24.85, 24.6, 14.75, 0.0], "expansion_along_the_normal_ang": [0.0, 0.01, 0.04, 0.08, 0.14, 0.17], "shortest_distance_across_the_plane_ang": ["Ga–N 1.96", "N–Ga 1.99", "N–Ga 2.07", "Ga–N 2.20", "Ga–N 2.39", "Ga–N 2.57"]}, "at_the_highest_point_r2SCAN": {"on_the_coarser_mesh_mJ_per_m2": 2499, "nearest_inequivalent_atoms": [{"element": "Ga", "height_ang": -1.95, "neighbours_ang": "2 N at 1.953, 2 N at 1.979", "bader_charge_e": 1.64}, {"element": "N", "height_ang": -0.96, "neighbours_ang": "1 Ga at 1.955, 2 Ga at 1.979", "bader_charge_e": -1.61}, {"element": "N", "height_ang": 0.88, "neighbours_ang": "1 Ga at 1.955, 2 Ga at 1.979", "bader_charge_e": -1.61}, {"element": "Ga", "height_ang": 0.96, "neighbours_ang": "3 N at 1.955", "bader_charge_e": 1.64}, {"element": "Ga", "height_ang": 1.86, "neighbours_ang": "2 N at 1.953, 2 N at 1.979", "bader_charge_e": 1.64}, {"element": "N", "height_ang": 1.9, "neighbours_ang": "1 Ga at 1.947, 3 Ga at 1.954", "bader_charge_e": -1.61}], "cell_ang": [[3.184, 0.0, 0.0], [0.0, 5.184, 0.0], [-1.592, 0.0, 22.224]], "atoms_ang": ["Ga 0.000 5.183 0.837", "N 0.000 3.231 0.834", "Ga 1.592 2.591 1.753", "N 1.592 0.639 1.759", "Ga 1.592 5.183 3.595", "N 1.592 3.231 3.592", "Ga 0.000 2.591 4.505", "N 0.000 0.639 4.519", "Ga 0.000 5.183 6.356", "N 0.000 3.231 6.345", "Ga 1.592 2.591 7.252", "N 1.592 0.639 7.280", "Ga 1.592 5.183 9.126", "N 1.592 3.231 9.091", "Ga 0.000 2.591 10.027", "N 0.000 0.639 10.111", "Ga 1.592 5.183 12.030", "N 1.592 3.231 11.946", "Ga 0.000 2.591 12.932", "N 0.000 0.639 12.967", "Ga 0.000 5.183 14.805", "N 0.000 3.231 14.777", "Ga 1.592 2.591 15.701", "N 1.592 0.639 15.712", "Ga 1.592 5.183 17.552", "N 1.592 3.231 17.538", "Ga 0.000 2.591 18.463", "N 0.000 0.639 18.466", "Ga 0.000 5.183 20.304", "N 0.000 3.231 20.299", "Ga 1.592 2.591 21.221", "N 1.592 0.639 21.223"]}}, "perfect_crystal_r2SCAN": {"space_group": "P6_3mc (186)", "unstrained_cell_to_which_the_indices_refer": {"a_ang": 3.184, "b_ang": 3.184, "c_ang": 5.184, "alpha": 90.0, "beta": 90.0, "gamma": 120.0}, "bulk_modulus_at_fixed_shape_and_sites_GPa": 197, "unstrained_gap_eV": 2.37, "atoms": [{"element": "Ga", "neighbours_ang": "3 N at 1.946, 1 N at 1.953", "bader_charge_e": 1.67}, {"element": "N", "neighbours_ang": "3 Ga at 1.946, 1 Ga at 1.953", "bader_charge_e": -1.65}]}, "run_times": ["r²SCAN relaxation of the perfect crystal, in the DFT code (4 atoms): 12 s on 8 vCPUs (AMD EPYC).", "a search of paths of slip on the learned potential PET-MAD (20 atoms): 25 s on 16 vCPUs (AMD EPYC).", "r²SCAN single points of the perfect crystal, in the DFT code, in which at least one calculation stopped for want of memory (32 atoms): 374 s on 8 vCPUs (AMD EPYC).", "r²SCAN relaxations and single points along a slip, in the DFT code, 7 runs (32 atoms): 151 to 270 s each on 16 vCPUs (AMD EPYC).", "HSE06 single points on r²SCAN's structures, in the DFT code (32 atoms): 422 s on 16 vCPUs (AMD EPYC).", "PBEsol search for the perfect crystal's volume, in the DFT code (4 atoms): 4 s on 8 vCPUs (AMD EPYC).", "PBEsol single points on r²SCAN's structures, in the DFT code (32 atoms): 125 s on 16 vCPUs (AMD EPYC).", "LDA search for the perfect crystal's volume, in the DFT code (4 atoms): 4 s on 8 vCPUs (AMD EPYC).", "LDA single points on r²SCAN's structures, in the DFT code (32 atoms): 130 s on 16 vCPUs (AMD EPYC)."]}